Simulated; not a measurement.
{"series": "Thermal ALD on β-Mo₂N(001) from MoO2Br2", "what_changes": "the co-reactant", "about": "These values are gathered from the members' own records, and the series may have further members that aren't given here. A pair of members is compared in the methods that have both. The methods disagree on it if two put it in opposite orders, each by more than any stated margin, and it's otherwise too close to tell if one is within that margin. Signs are counted likewise. A percentage is null where the mean size is within the margin. Agreement between methods doesn't show that they're right.", "quantities": [{"quantity": "the lowest temperature at which the film grows, limited or not, in K", "methods_and_checks": ["Our own mean-field simulations of thermal ALD on one face of the film, every 25 °C from 50 to 650 °C, with rate constants from plane-wave DFT: rev-vdW-DF2's structures and vibrations, and each functional's single points. Doses are 10 Pa of the precursor for 2 s and 100 Pa of each co-reactant for 10 s. optB88-vdW is close kin to rev-vdW-DF2, and RPBE has no dispersion, which can give a molecule a false barrier to landing. The model has only the film's own surface and buries free carbon only where a quantity says so, so it can miss the decomposition that ends a real window. It assumes that by-products never return, so that an uphill cycle can run, that a dose of Si or B limits itself, and that just one layer of a compound film can react in a cycle, and mixes freely. It also assumes that H and a co-reactant's own species don't crowd the precursor's, though in DFT's layers they do. Many windows rest on that, so a note gives rev-vdW-DF2's value with shared crowding where it differs. Each cycle has its own list of steps, whose choice can change a carbon-bearing precursor's growth hundreds of times, and decide whether there is any. A full layer can jam, since a step's products need their whole size in it, which can give a false lack of growth. Growth can be very sensitive to those sizes: making one residue 7% smaller cut one cycle's a hundredfold, and giving fragments that differ only in H their own sizes, in place of one, moved some onsets by over 200 K, in several functionals alike. Growth counts as the film's where it's near its composition, the precursor doesn't go on depositing with its residues, and no one foreign solid stays favoured, with over one atom a nm² of its foreign elements on the face, through all the doses (in unlimited growth, the precursor's) of the last cycle, or of most of the last ones where they swing. One usually is after some dose, so a real film may be impure. Growth doesn't count as self-limited where a longer dose of the precursor, or of a co-reactant with Al or Zn, was found to raise the deposit steeply, to several layers. All four functionals put every checked deposition from a halide, a carbonyl or RuO4 too far uphill, by about half of its enthalpy's mean size, so a lack of growth, or etching, may be false even where they agree. This model missed our pass mark against published processes (70% of each outcome right, and temperatures within 50 K, better than guessing their median and 75% in order). So did an earlier version, whose cases guided its changes. It ran at its own doses, on flat faces, and is fitted to no case, but wasn't built blind to any. Growth counted, self-limited or not, at any temperature that the paper tried, unless one foreign solid stayed favoured. The figures are rev-vdW-DF2's. Its new cases are too few for a pass. Of 6 processes that grew the metal, it grew it in 3, but all of those are just old cases with one more dose. In 6 that grew an oxide or a nitride, it grew no metal, but nothing else either. For 7 precursors, its temperatures of decomposition were a mean 219 K from the published ones (42% of the absolute temperature; +162 K with its sign), or 120 K (23%; +40 K) if their carbon can become graphite, against 85 K for guessing their median. Many of the published ones are only upper bounds, and one is disputed. On the old cases, which are no test of the changes, it grew the metal in 19 of the 24 that did (RPBE in 4, and rev-vdW-DF2 in 2 if every adsorbate crowds every other), and wrongly in 3 of the 11 that didn't. It was off by 78 K (16%; +58 K) in 18 lowest reported temperatures of growth, against 47 K for guessing, and by 267 K (50%; +255 K) in 8 of decomposition, or 126 K (24%; +37 K) with graphite, against 86 K. Temperatures outside 50 to 650 °C count as those ends, and without graphite 9 of the 15 precursors didn't decompose below 650 °C. Most of the processes that grew the metal burn the ligands of Ru, Rh or Ir, and none confirms the model's growth from a chloride, or of a silicide or an aluminide. The model also missed our pass mark on published processes for Co, Cu, Ni, Pt, W and four nitrides, with no silicide or aluminide among them. They were listed beforehand, but the model was then changed after runs on closely related cycles, and a few weren't calculated. In rev-vdW-DF2 it grew the metal in 13 of 15 that did (7 if every adsorbate crowds every other, and 4 in RPBE), though two of those were only a Cu precursor's own decomposition. The count stayed at 13 until more of nitrogen's steps were added, which made it 14, but that came after these results had been seen, so the gain is no test. It grew the metal in just 2 of 12 more that had been set aside as poorer tests. It grew a conducting nitride in 2 of 10 that did, and only from 450 °C. Of 28 that gave an oxide, another nitride or nothing, it wrongly grew the conductor in 11 (4 with that crowding), and nothing in 14. With O₂ or O₃ as the only co-reactant, all 12 processes of Co, Cu, Ni and W really gave oxides, but it gave the metal in 7. It was off by a mean 122 K (23% of the absolute temperature; +89 K with its sign) in 11 lowest reported temperatures of growth, most of all on the nitrides, against 79 K for guessing their median. In 11 temperatures of decomposition, many only bounds and none on Cu or Ni, it was off by 264 K (51%; +264 K), or 135 K (26%; +84 K) with graphite, against 66 K. Those figures count as 650 °C the 2 that didn't grow below that, and the 7 that didn't decompose (1 with graphite)."], "members": [{"member": "(CH3)2NNH2", "note": "None up to 923 K in rev-vdW-DF2, r²SCAN+rVV10, optB88-vdW and RPBE. On a nitride the model has only some of the states through which a real cycle may run, and the metal has to lose its halogens and organic ligands before it joins the film. That can decide the outcome, so a lack of growth may be false. In rev-vdW-DF2 a deposit of another composition grows at 425 to 650 °C, which doesn't count as the film. At 425 °C the solids gain 1.0 N for each Mo. MoO2Br or MoOBr2 leaves as fast as its vapour pressure in the model allows at 475 °C in rev-vdW-DF2; 375 and 500 to 550 °C in r²SCAN+rVV10; 500 to 525 °C in optB88-vdW. That rate is an upper bound, and the pressure can be several powers of ten off, so any etching, onset or end of growth there is unsure. Near or below the simulated amounts of N*, DFT's layers rebuild the face or react, so their saturation is unsure, and a real face may go on reacting."}, {"member": "(CH3)3CNH2", "note": "None up to 923 K in r²SCAN+rVV10 and RPBE. With shared crowding, none. The cycles already deposit from 873 K in optB88-vdW (solid MoC), and only the favouring of that solid keeps this from counting. How much of it would form wasn't calculated. On a nitride the model has only some of the states through which a real cycle may run, and the metal has to lose its halogens and organic ligands before it joins the film. That can decide the outcome, so a lack of growth may be false. In rev-vdW-DF2 a deposit of another composition grows at 525 to 575 °C, which doesn't count as the film. At 525 °C the solids gain 1.1 N for each Mo. MoO2Br or MoOBr2 leaves as fast as its vapour pressure in the model allows at 475 °C in rev-vdW-DF2; 375 and 500 to 575 °C in r²SCAN+rVV10; 500 to 525 °C in optB88-vdW. That rate is an upper bound, and the pressure can be several powers of ten off, so any etching, onset or end of growth there is unsure.", "rev-vdW-DF2": 873.0, "optB88-vdW": 898.0}, {"member": "H2 and then NH3", "note": "None up to 923 K in rev-vdW-DF2, r²SCAN+rVV10, optB88-vdW and RPBE. On a nitride the model has only some of the states through which a real cycle may run, and the metal has to lose its halogens and organic ligands before it joins the film. That can decide the outcome, so a lack of growth may be false. In rev-vdW-DF2 a deposit of another composition grows at 350 to 650 °C, which doesn't count as the film. At 350 °C the solids gain 1.0 N for each Mo. MoO2Br or MoOBr2 leaves as fast as its vapour pressure in the model allows at 475 °C in rev-vdW-DF2; 375 and 500 to 550 °C in r²SCAN+rVV10; 500 to 525 °C in optB88-vdW. That rate is an upper bound, and the pressure can be several powers of ten off, so any etching, onset or end of growth there is unsure. At 275 and 400 °C in rev-vdW-DF2; 375 to 400 °C in optB88-vdW the cycles don't settle, but swing, and their mean is given. Such swings need the model's uniform layer, and may not be real. Near or below the simulated amounts of N*, DFT's layers rebuild the face or react, so their saturation is unsure, and a real face may go on reacting."}, {"member": "N2H4", "note": "None up to 923 K in rev-vdW-DF2, r²SCAN+rVV10, optB88-vdW and RPBE. On a nitride the model has only some of the states through which a real cycle may run, and the metal has to lose its halogens and organic ligands before it joins the film. That can decide the outcome, so a lack of growth may be false. In rev-vdW-DF2 a deposit of another composition grows at 350 to 650 °C, which doesn't count as the film. At 350 °C the solids gain 1.0 N for each Mo. MoO2Br or MoOBr2 leaves as fast as its vapour pressure in the model allows at 475 °C in rev-vdW-DF2; 375 and 500 to 550 °C in r²SCAN+rVV10; 500 to 525 °C in optB88-vdW. That rate is an upper bound, and the pressure can be several powers of ten off, so any etching, onset or end of growth there is unsure. Near or below the simulated amounts of N*, DFT's layers rebuild the face or react, so their saturation is unsure, and a real face may go on reacting."}, {"member": "NH3", "note": "None up to 923 K in rev-vdW-DF2, r²SCAN+rVV10, optB88-vdW and RPBE. On a nitride the model has only some of the states through which a real cycle may run, and the metal has to lose its halogens and organic ligands before it joins the film. That can decide the outcome, so a lack of growth may be false. In rev-vdW-DF2 a deposit of another composition grows at 450 to 600 °C, which doesn't count as the film. At 450 °C the solids gain 1.0 N for each Mo. MoO2Br or MoOBr2 leaves as fast as its vapour pressure in the model allows at 475 °C in rev-vdW-DF2; 375 and 500 to 550 °C in r²SCAN+rVV10; 500 to 525 °C in optB88-vdW. That rate is an upper bound, and the pressure can be several powers of ten off, so any etching, onset or end of growth there is unsure. Near or below the simulated amounts of N*, DFT's layers rebuild the face or react, so their saturation is unsure, and a real face may go on reacting."}, {"member": "NH3 and then H2", "note": "On a nitride the model has only some of the states through which a real cycle may run, and the metal has to lose its halogens and organic ligands before it joins the film. That can decide the outcome, so a lack of growth may be false. In rev-vdW-DF2 a deposit of another composition grows at 325 to 625 °C, which doesn't count as the film. At 325 °C the solids gain 0.91 N for each Mo. MoO2Br or MoOBr2 leaves as fast as its vapour pressure in the model allows at 475 °C in rev-vdW-DF2; 375 and 500 to 575 °C in r²SCAN+rVV10; 500 to 525 °C in optB88-vdW. That rate is an upper bound, and the pressure can be several powers of ten off, so any etching, onset or end of growth there is unsure. At 275 to 300 °C in rev-vdW-DF2; 300 °C in optB88-vdW the cycles don't settle, but swing, and their mean is given. Such swings need the model's uniform layer, and may not be real. Near or below the simulated amounts of N*, DFT's layers rebuild the face or react, so their saturation is unsure, and a real face may go on reacting.", "rev-vdW-DF2": 923.0, "r²SCAN+rVV10": 648.0, "optB88-vdW": 898.0, "RPBE": 773.0}], "agreement": {"margin": 25.0, "all methods but RPBE": {"on_each_member's_sign": {"agree": 2, "disagree": 0}, "on_each_pair's_order": {"agree": 0, "disagree": 0, "too_close_to_tell": 1}}, "all methods": {"on_each_member's_sign": {"agree": 2, "disagree": 0}, "on_each_pair's_order": {"agree": 0, "disagree": 0, "too_close_to_tell": 1}}, "optB88-vdW against rev-vdW-DF2": {"on_each_member's_sign": {"agree": 2, "disagree": 0}, "on_each_pair's_order": {"agree": 0, "disagree": 0, "too_close_to_tell": 1}, "mean_difference": 0.0, "mean_absolute_difference_as_percent_of_the_mean_size": 2.8, "mean_absolute_difference_in_changes_between_members_as_percent_of_their_mean_size": 100.0}}}, {"quantity": "the width of the film's window of self-limited growth up to 400 °C, in K (25 for each temperature in it)", "methods_and_checks": ["Our own mean-field simulations of thermal ALD on one face of the film, every 25 °C from 50 to 650 °C, with rate constants from plane-wave DFT: rev-vdW-DF2's structures and vibrations, and each functional's single points. Doses are 10 Pa of the precursor for 2 s and 100 Pa of each co-reactant for 10 s. optB88-vdW is close kin to rev-vdW-DF2, and RPBE has no dispersion, which can give a molecule a false barrier to landing. The model has only the film's own surface and buries free carbon only where a quantity says so, so it can miss the decomposition that ends a real window. It assumes that by-products never return, so that an uphill cycle can run, that a dose of Si or B limits itself, and that just one layer of a compound film can react in a cycle, and mixes freely. It also assumes that H and a co-reactant's own species don't crowd the precursor's, though in DFT's layers they do. Many windows rest on that, so a note gives rev-vdW-DF2's value with shared crowding where it differs. Each cycle has its own list of steps, whose choice can change a carbon-bearing precursor's growth hundreds of times, and decide whether there is any. A full layer can jam, since a step's products need their whole size in it, which can give a false lack of growth. Growth can be very sensitive to those sizes: making one residue 7% smaller cut one cycle's a hundredfold, and giving fragments that differ only in H their own sizes, in place of one, moved some onsets by over 200 K, in several functionals alike. Growth counts as the film's where it's near its composition, the precursor doesn't go on depositing with its residues, and no one foreign solid stays favoured, with over one atom a nm² of its foreign elements on the face, through all the doses (in unlimited growth, the precursor's) of the last cycle, or of most of the last ones where they swing. One usually is after some dose, so a real film may be impure. Growth doesn't count as self-limited where a longer dose of the precursor, or of a co-reactant with Al or Zn, was found to raise the deposit steeply, to several layers. All four functionals put every checked deposition from a halide, a carbonyl or RuO4 too far uphill, by about half of its enthalpy's mean size, so a lack of growth, or etching, may be false even where they agree. This model missed our pass mark against published processes (70% of each outcome right, and temperatures within 50 K, better than guessing their median and 75% in order). So did an earlier version, whose cases guided its changes. It ran at its own doses, on flat faces, and is fitted to no case, but wasn't built blind to any. Growth counted, self-limited or not, at any temperature that the paper tried, unless one foreign solid stayed favoured. The figures are rev-vdW-DF2's. Its new cases are too few for a pass. Of 6 processes that grew the metal, it grew it in 3, but all of those are just old cases with one more dose. In 6 that grew an oxide or a nitride, it grew no metal, but nothing else either. For 7 precursors, its temperatures of decomposition were a mean 219 K from the published ones (42% of the absolute temperature; +162 K with its sign), or 120 K (23%; +40 K) if their carbon can become graphite, against 85 K for guessing their median. Many of the published ones are only upper bounds, and one is disputed. On the old cases, which are no test of the changes, it grew the metal in 19 of the 24 that did (RPBE in 4, and rev-vdW-DF2 in 2 if every adsorbate crowds every other), and wrongly in 3 of the 11 that didn't. It was off by 78 K (16%; +58 K) in 18 lowest reported temperatures of growth, against 47 K for guessing, and by 267 K (50%; +255 K) in 8 of decomposition, or 126 K (24%; +37 K) with graphite, against 86 K. Temperatures outside 50 to 650 °C count as those ends, and without graphite 9 of the 15 precursors didn't decompose below 650 °C. Most of the processes that grew the metal burn the ligands of Ru, Rh or Ir, and none confirms the model's growth from a chloride, or of a silicide or an aluminide. The model also missed our pass mark on published processes for Co, Cu, Ni, Pt, W and four nitrides, with no silicide or aluminide among them. They were listed beforehand, but the model was then changed after runs on closely related cycles, and a few weren't calculated. In rev-vdW-DF2 it grew the metal in 13 of 15 that did (7 if every adsorbate crowds every other, and 4 in RPBE), though two of those were only a Cu precursor's own decomposition. The count stayed at 13 until more of nitrogen's steps were added, which made it 14, but that came after these results had been seen, so the gain is no test. It grew the metal in just 2 of 12 more that had been set aside as poorer tests. It grew a conducting nitride in 2 of 10 that did, and only from 450 °C. Of 28 that gave an oxide, another nitride or nothing, it wrongly grew the conductor in 11 (4 with that crowding), and nothing in 14. With O₂ or O₃ as the only co-reactant, all 12 processes of Co, Cu, Ni and W really gave oxides, but it gave the metal in 7. It was off by a mean 122 K (23% of the absolute temperature; +89 K with its sign) in 11 lowest reported temperatures of growth, most of all on the nitrides, against 79 K for guessing their median. In 11 temperatures of decomposition, many only bounds and none on Cu or Ni, it was off by 264 K (51%; +264 K), or 135 K (26%; +84 K) with graphite, against 66 K. Those figures count as 650 °C the 2 that didn't grow below that, and the 7 that didn't decompose (1 with graphite)."], "members": [{"member": "(CH3)2NNH2", "note": "On a nitride the model has only some of the states through which a real cycle may run, and the metal has to lose its halogens and organic ligands before it joins the film. That can decide the outcome, so a lack of growth may be false. In rev-vdW-DF2 a deposit of another composition grows at 425 to 650 °C, which doesn't count as the film. At 425 °C the solids gain 1.0 N for each Mo. MoO2Br or MoOBr2 leaves as fast as its vapour pressure in the model allows at 475 °C in rev-vdW-DF2; 375 and 500 to 550 °C in r²SCAN+rVV10; 500 to 525 °C in optB88-vdW. That rate is an upper bound, and the pressure can be several powers of ten off, so any etching, onset or end of growth there is unsure. Near or below the simulated amounts of N*, DFT's layers rebuild the face or react, so their saturation is unsure, and a real face may go on reacting.", "rev-vdW-DF2": 0.0, "r²SCAN+rVV10": 0.0, "optB88-vdW": 0.0, "RPBE": 0.0}, {"member": "(CH3)3CNH2", "note": "On a nitride the model has only some of the states through which a real cycle may run, and the metal has to lose its halogens and organic ligands before it joins the film. That can decide the outcome, so a lack of growth may be false. In rev-vdW-DF2 a deposit of another composition grows at 525 to 575 °C, which doesn't count as the film. At 525 °C the solids gain 1.1 N for each Mo. MoO2Br or MoOBr2 leaves as fast as its vapour pressure in the model allows at 475 °C in rev-vdW-DF2; 375 and 500 to 575 °C in r²SCAN+rVV10; 500 to 525 °C in optB88-vdW. That rate is an upper bound, and the pressure can be several powers of ten off, so any etching, onset or end of growth there is unsure.", "rev-vdW-DF2": 0.0, "r²SCAN+rVV10": 0.0, "optB88-vdW": 0.0, "RPBE": 0.0}, {"member": "H2 and then NH3", "note": "On a nitride the model has only some of the states through which a real cycle may run, and the metal has to lose its halogens and organic ligands before it joins the film. That can decide the outcome, so a lack of growth may be false. In rev-vdW-DF2 a deposit of another composition grows at 350 to 650 °C, which doesn't count as the film. At 350 °C the solids gain 1.0 N for each Mo. MoO2Br or MoOBr2 leaves as fast as its vapour pressure in the model allows at 475 °C in rev-vdW-DF2; 375 and 500 to 550 °C in r²SCAN+rVV10; 500 to 525 °C in optB88-vdW. That rate is an upper bound, and the pressure can be several powers of ten off, so any etching, onset or end of growth there is unsure. At 275 and 400 °C in rev-vdW-DF2; 375 to 400 °C in optB88-vdW the cycles don't settle, but swing, and their mean is given. Such swings need the model's uniform layer, and may not be real. Near or below the simulated amounts of N*, DFT's layers rebuild the face or react, so their saturation is unsure, and a real face may go on reacting.", "rev-vdW-DF2": 0.0, "r²SCAN+rVV10": 0.0, "optB88-vdW": 0.0, "RPBE": 0.0}, {"member": "N2H4", "note": "On a nitride the model has only some of the states through which a real cycle may run, and the metal has to lose its halogens and organic ligands before it joins the film. That can decide the outcome, so a lack of growth may be false. In rev-vdW-DF2 a deposit of another composition grows at 350 to 650 °C, which doesn't count as the film. At 350 °C the solids gain 1.0 N for each Mo. MoO2Br or MoOBr2 leaves as fast as its vapour pressure in the model allows at 475 °C in rev-vdW-DF2; 375 and 500 to 550 °C in r²SCAN+rVV10; 500 to 525 °C in optB88-vdW. That rate is an upper bound, and the pressure can be several powers of ten off, so any etching, onset or end of growth there is unsure. Near or below the simulated amounts of N*, DFT's layers rebuild the face or react, so their saturation is unsure, and a real face may go on reacting.", "rev-vdW-DF2": 0.0, "r²SCAN+rVV10": 0.0, "optB88-vdW": 0.0, "RPBE": 0.0}, {"member": "NH3", "note": "On a nitride the model has only some of the states through which a real cycle may run, and the metal has to lose its halogens and organic ligands before it joins the film. That can decide the outcome, so a lack of growth may be false. In rev-vdW-DF2 a deposit of another composition grows at 450 to 600 °C, which doesn't count as the film. At 450 °C the solids gain 1.0 N for each Mo. MoO2Br or MoOBr2 leaves as fast as its vapour pressure in the model allows at 475 °C in rev-vdW-DF2; 375 and 500 to 550 °C in r²SCAN+rVV10; 500 to 525 °C in optB88-vdW. That rate is an upper bound, and the pressure can be several powers of ten off, so any etching, onset or end of growth there is unsure. Near or below the simulated amounts of N*, DFT's layers rebuild the face or react, so their saturation is unsure, and a real face may go on reacting.", "rev-vdW-DF2": 0.0, "r²SCAN+rVV10": 0.0, "optB88-vdW": 0.0, "RPBE": 0.0}, {"member": "NH3 and then H2", "note": "On a nitride the model has only some of the states through which a real cycle may run, and the metal has to lose its halogens and organic ligands before it joins the film. That can decide the outcome, so a lack of growth may be false. In rev-vdW-DF2 a deposit of another composition grows at 325 to 625 °C, which doesn't count as the film. At 325 °C the solids gain 0.91 N for each Mo. MoO2Br or MoOBr2 leaves as fast as its vapour pressure in the model allows at 475 °C in rev-vdW-DF2; 375 and 500 to 575 °C in r²SCAN+rVV10; 500 to 525 °C in optB88-vdW. That rate is an upper bound, and the pressure can be several powers of ten off, so any etching, onset or end of growth there is unsure. At 275 to 300 °C in rev-vdW-DF2; 300 °C in optB88-vdW the cycles don't settle, but swing, and their mean is given. Such swings need the model's uniform layer, and may not be real. Near or below the simulated amounts of N*, DFT's layers rebuild the face or react, so their saturation is unsure, and a real face may go on reacting.", "rev-vdW-DF2": 0.0, "r²SCAN+rVV10": 25.0, "optB88-vdW": 0.0, "RPBE": 0.0}], "agreement": {"margin": 25.0, "all methods but RPBE": {"on_each_member's_sign": {"agree": 0, "disagree": 0, "too_close_to_tell": 6}, "on_each_pair's_order": {"agree": 0, "disagree": 0, "too_close_to_tell": 15}}, "all methods": {"on_each_member's_sign": {"agree": 0, "disagree": 0, "too_close_to_tell": 6}, "on_each_pair's_order": {"agree": 0, "disagree": 0, "too_close_to_tell": 15}}, "r²SCAN+rVV10 against rev-vdW-DF2": {"on_each_member's_sign": {"agree": 0, "disagree": 0, "too_close_to_tell": 6}, "on_each_pair's_order": {"agree": 0, "disagree": 0, "too_close_to_tell": 15}, "mean_difference": 4.17, "mean_absolute_difference_as_percent_of_the_mean_size": null, "mean_absolute_difference_in_changes_between_members_as_percent_of_their_mean_size": null}, "optB88-vdW against rev-vdW-DF2": {"on_each_member's_sign": {"agree": 0, "disagree": 0, "too_close_to_tell": 6}, "on_each_pair's_order": {"agree": 0, "disagree": 0, "too_close_to_tell": 15}, "mean_difference": 0.0, "mean_absolute_difference_as_percent_of_the_mean_size": null, "mean_absolute_difference_in_changes_between_members_as_percent_of_their_mean_size": null}, "RPBE against rev-vdW-DF2": {"on_each_member's_sign": {"agree": 0, "disagree": 0, "too_close_to_tell": 6}, "on_each_pair's_order": {"agree": 0, "disagree": 0, "too_close_to_tell": 15}, "mean_difference": 0.0, "mean_absolute_difference_as_percent_of_the_mean_size": null, "mean_absolute_difference_in_changes_between_members_as_percent_of_their_mean_size": null}}}]}